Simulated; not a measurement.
{"subject": "a clean grain boundary", "material": "MoP (WC type)", "boundary": "(10-15) twin boundary", "method": "Plane-wave PAW DFT in our DFT code, at 0 K, without vibrations or spin–orbit coupling. The cell is a periodic bicrystal of 76 atoms, with two equivalent boundaries about 12 Å apart. r²SCAN relaxed its atoms (to 0.01 eV/Å, from a shaken start in place of the program's test for saddles) and its third vector, with the other two held at r²SCAN's bulk lattice. The boundary's energy is the bicrystal's excess over the perfect crystal, on the same k-points in the plane. The work of separation is the energy to part one boundary into two faces in the same repeat, so it has no plastic work and no larger reconstruction. The faces are as the cut leaves them, and may keep part of the boundary. They may also be rough, or rebuild within that repeat as they relax. r²SCAN relaxed the faces on a coarser mesh, and their energy is on the bicrystal's. The values in PBEsol and RPBE are single points on r²SCAN's structures, scaled evenly to each method's own bulk volume. The bicrystal's mesh has 78 k-points, a Gaussian smearing of 0.15 eV is extrapolated to none, and the smooth cutoff's middle is 450 eV in r²SCAN, 450 eV in PBEsol and 450 eV in RPBE. The search for lower electronic states was on for these energies.", "search": "Potentials only proposed the structures. 3,883 trials, many with annealing, varied the grains' slide and the boundary's number of atoms, in repeats of up to 2 coincidence cells, at the crystal's own composition. Most ran on the learned potential NEP89, and the learned potential PET-MAD ranked the best. The first two searches, which were independent, ended on the same energy. r²SCAN relaxed 4 candidates, and this is the lowest that ended soundly, or the simplest within 0.003 J/m² plus 0.7% of it. The cut is the weaker in r²SCAN of the two weakest that the potential found in 695 trials, in the boundary's own repeat and a larger one. It tried flat and wavy cuts, and others from annealing which side each atom goes to, on a fitted count of broken bonds.", "lab_check": "Our energies of conducting compounds' boundaries have no lab check, as we found no usable measurement.", "our_tests": "These are of samples from all our crystals. Of 62 boundaries searched again, about three times as long and from other seeds, 4 fell by 3 to 5% in energy and no other by over 1%. In 30, grains 1.7 times as thick changed the energy by 1.3% on average (at most 6.5%), and the excess volume by 0.03 Å (10% of its mean). Relaxing 13 again, with no symmetry and the program's own tolerances and test for saddles, left 12 within 0.5%, while one grain of the other transformed. On six, VASP's r²SCAN was within 3% of our DFT code's in the work of separation, and in the energy within 4%, or 0.003 J/m² for a twin of 0.02.", "doubts": ["Its work of separation is an upper bound, as a larger repeat or a further search may find a weaker cut.", "Some of these results are doubtful; see the notes after them."], "geometry": {"relation": "The upper grain is the lower one turned by 180° about the boundary's normal.", "disorientation_deg": 65, "lower_grain's_directions": {"x": "[1-210]", "y": "[50-5-2]"}, "r²SCAN_lattice_constants_A": [3.235, 3.235, 3.181], "in_series": ["twins by 180° on planes through [1-210], at 26° (twice the plane's angle to (0001))"]}, "boundary_energy_J_m2": {"r²SCAN": 1.748, "PBEsol": 1.706, "RPBE": 1.534}, "work_of_separation_J_m2": {"r²SCAN": 3.11, "PBEsol": 3.6, "RPBE": 2.54}, "agreement": "The methods agree on the sign of the boundary's energy, and span 12% of r²SCAN's value. The methods agree on the sign of the work of separation, and span 34% of r²SCAN's value.", "r²SCAN_plain_faces": {"about": "r²SCAN relaxed the perfect crystal's slab, 14 Å thick or more and in its smallest repeat, at the flat cut on this plane that the potential found weakest. Where the grains' planes differ, it's the mean of their two slabs. They weren't rebuilt, and here lie well above the faces that the boundary's own cut leaves. The work to those faces is the work of that cleaving less the boundary's energy.", "work_of_cleaving_the_perfect_crystal_J_m2": 5.7, "work_of_separation_to_those_faces_J_m2": 3.95}, "r²SCAN_form": {"about": "A bond joins unlike atoms within 3.07 Å, so any between like atoms go uncounted. An atom is disturbed if its nearest shells, of twelve or more atoms, lie, as a root mean square, over a tenth of the shortest bond from their places in either grain. A hole's radius is the distance from its middle to the nearest nucleus. Counts are for one boundary.", "excess_volume_A3_per_A2": 0.3, "repeat_in_coincidence_cells": 1, "repeat's_area_A2": 46.5, "the_boundary's_plane_is": "no mirror or glide plane", "disturbed_atoms_per_nm2": 40.9, "net_bonds_missing_per_nm2": 15.1, "bonds_cut_in_separation_per_nm2": 17.2, "shortest_distances_A": {"bicrystal": {"Mo–Mo": 2.73, "Mo–P": 2.35, "P–P": 2.29}, "bulk": {"Mo–Mo": 3.18, "Mo–P": 2.45, "P–P": 3.18}}, "roomiest_hole's_radius_A": {"bicrystal": 2.1, "bulk": 2.03}}, "r²SCAN_sites": {"about": "The 12 most disturbed of the boundary's unlike sites, and then the bulk's.", "columns": ["element", "height_over_the_boundary_A", "in_each_repeat", "bonds", "shortest_bond_A", "mean_bond_A", "voronoi_volume_A3", "bader_charge_e"], "rows": [["Mo", 0.29, 1, 4, 2.45, 2.53, 15.7, 0.54], ["P", -0.36, 1, 5, 2.45, 2.5, 14.7, -0.67], ["Mo", 0.34, 1, 6, 2.45, 2.51, 15.1, 0.83], ["Mo", -1.16, 1, 6, 2.39, 2.46, 14.0, 0.83], ["P", -0.04, 1, 4, 2.38, 2.41, 15.4, -0.61], ["P", 1.5, 1, 4, 2.47, 2.55, 16.5, -0.57], ["P", 0.45, 1, 8, 2.38, 2.55, 13.8, -1.02], ["Mo", -1.86, 1, 5, 2.35, 2.52, 14.5, 0.65], ["P", -1.55, 1, 4, 2.47, 2.49, 17.0, -0.61], ["Mo", 2.52, 1, 4, 2.37, 2.39, 15.6, 0.57], ["P", -2.41, 1, 5, 2.44, 2.48, 15.6, -0.68], ["Mo", 1.22, 1, 5, 2.38, 2.4, 15.2, 0.82], ["Mo", "bulk", null, 6, 2.45, 2.45, 14.4, 0.81], ["P", "bulk", null, 6, 2.45, 2.45, 14.4, -0.81]]}, "r²SCAN_other_forms": [{"repeat_in_coincidence_cells": 1, "boundary_energy_J_m2": 1.784, "excess_volume_A3_per_A2": 0.29}, {"repeat_in_coincidence_cells": 1, "boundary_energy_J_m2": 1.84, "excess_volume_A3_per_A2": 0.21}], "r²SCAN_structure": {"about": "The relaxed bicrystal, in Cartesian Å. One boundary lies at z = 12.09, and the other at about 0.", "cell": [[3.235, 0.0, 0.0], [-1.618, 14.366, 0.0], [0.0, 0.0, 24.174]], "atoms": ["Mo -0.81 11.61 0.29", "Mo 2.43 2.77 0.34", "P 0.81 9.57 0.45", "Mo 0.81 5.35 1.22", "P 2.43 0.31 1.50", "Mo -0.81 8.13 1.86", "P 0.81 3.14 2.15", "Mo 0.81 10.75 2.52", "P 2.43 5.95 2.92", "Mo -0.81 13.48 2.93", "Mo 2.43 1.84 3.51", "P 0.81 8.64 3.60", "Mo 0.81 4.59 4.19", "P -0.81 11.35 4.20", "P 0.81 14.04 4.69", "Mo -0.81 7.37 4.92", "P 0.81 2.40 5.25", "Mo 0.81 10.11 5.60", "P 2.43 5.17 5.92", "Mo -0.81 12.83 6.14", "Mo 2.43 1.14 6.66", "P 0.81 7.93 6.69", "Mo 0.81 3.86 7.20", "P -0.81 10.66 7.38", "P 0.81 13.38 7.92", "Mo 2.43 6.59 7.94", "P 0.81 1.71 8.39", "Mo 0.81 9.40 8.75", "P 2.43 4.39 8.90", "Mo -0.81 12.14 9.30", "P 0.81 7.15 9.68", "Mo 2.43 0.57 9.90", "Mo 0.81 3.18 10.22", "P -0.81 9.96 10.53", "Mo 2.43 5.64 10.93", "P 0.81 12.81 11.04", "P 0.81 1.04 11.73", "P -0.81 7.80 12.05", "Mo 2.43 2.76 12.38", "Mo -0.81 11.59 12.43", "P 0.81 4.79 12.53", "Mo 0.81 9.01 13.31", "P -0.81 14.06 13.58", "Mo 2.43 6.23 13.94", "P 0.81 11.23 14.24", "Mo 0.81 3.62 14.61", "P -0.81 8.42 15.01", "Mo 2.43 0.88 15.02", "Mo -0.81 12.53 15.59", "P 0.81 5.73 15.69", "Mo 0.81 9.77 16.27", "P 2.43 3.01 16.29", "P 0.81 0.33 16.78", "Mo 2.43 6.99 17.01", "P 0.81 11.97 17.34", "Mo 0.81 4.26 17.69", "P -0.81 9.20 18.00", "Mo 2.43 1.54 18.22", "Mo -0.81 13.23 18.74", "P 0.81 6.43 18.78", "Mo 0.81 10.51 19.29", "P 2.43 3.71 19.46", "P 0.81 0.98 20.00", "Mo -0.81 7.77 20.03", "P 0.81 12.66 20.47", "Mo 0.81 4.96 20.83", "P -0.81 9.98 20.99", "Mo 2.43 2.23 21.38", "P 0.81 7.22 21.76", "Mo -0.81 13.80 21.98", "Mo 0.81 11.19 22.31", "P 2.43 4.41 22.62", "Mo -0.81 8.72 23.02", "P 0.81 1.56 23.13", "P 0.81 13.32 23.81", "P 2.43 6.57 24.14"]}, "notes_on_the_results": {"doubts": ["Few or none of the search's random starts led straight to this form, so a lower one may well exist.", "In r²SCAN the cleaved cell is spin-polarised."]}, "run_times": ["search for the boundary's low forms, on the learned potential NEP89 (in LAMMPS) and the learned potential PET-MAD, 4 runs: 772 to 1,110 s each on 16 vCPUs (AMD EPYC).", "r²SCAN relaxation of the bulk, in our DFT code (2 atoms): 25 s on 16 vCPUs (AMD EPYC).", "r²SCAN relaxation of one form of the boundary, with single points of it and of the perfect crystal, in our DFT code, 3 runs (38 to 80 atoms): 294 to 1,448 s each on 16 vCPUs (AMD EPYC, Intel Xeon).", "r²SCAN relaxation of one form of the boundary, with single points of it and of the perfect crystal, in our DFT code (148 atoms): 471 s on 32 vCPUs (AMD EPYC).", "r²SCAN single points of the bicrystal and the perfect crystal, in our DFT code (76 atoms): 1,699 s on 16 vCPUs (Intel Xeon).", "search for the weakest cut, on the learned potential PET-MAD, 2 runs (76 to 152 atoms): 84 to 100 s each on 16 vCPUs (AMD EPYC, Intel Xeon).", "r²SCAN relaxation and single point of the cleaved cell, in our DFT code (76 atoms): 2,811 s on 16 vCPUs (Intel Xeon).", "search for the weakest cut, by annealing on broken bonds and then on the learned potential PET-MAD, 2 runs (76 to 152 atoms): 141 to 229 s each on 16 vCPUs (AMD EPYC, Intel Xeon).", "r²SCAN relaxation and single point of the cleaved cell, in our DFT code, 3 runs (46 to 152 atoms): 42 to 86 s each on one H100.", "r²SCAN single point of the bicrystal, on the k-points of its wider cleaved cell, in our DFT code (76 atoms): 52 s on one H100.", "PBEsol relaxation of the bulk, in our DFT code (2 atoms): 21 s on 16 vCPUs (AMD EPYC).", "PBEsol single points of the bicrystal and the perfect crystal, in our DFT code (76 atoms): 25 s on one H100.", "PBEsol single point of the cleaved cell, in our DFT code (76 atoms): 23 s on one H100.", "RPBE relaxation of the bulk, in our DFT code (2 atoms): 25 s on 16 vCPUs (AMD EPYC).", "RPBE single points of the bicrystal and the perfect crystal, in our DFT code (76 atoms): 35 s on one H100.", "RPBE single point of the cleaved cell, in our DFT code (76 atoms): 42 s on one H100.", "r²SCAN single points of the bicrystal and the perfect crystal, in our DFT code, 2 runs (76 to 80 atoms): 45 to 52 s each on one H100.", "search for the perfect crystal's weakest flat cut, on the learned potential PET-MAD (46 atoms): 18 s on 8 vCPUs (Intel Xeon)."]}